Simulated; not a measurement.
{"formula": "BiIr4S8", "space_group": "C2/m", "property": "Bader charges", "method": {"name": "r²SCAN, with Bader's analysis of the density", "program": "our DFT code", "known_error": "In our tests on over 100 crystals, our DFT code's and VASP's mean charges of an element differed by 0.01 e in the median, and by about 0.3 e at most, in perchlorates, where our DFT code's match a calculation with all the electrons."}, "notes": ["Sites are numbered by element in the order of the structure's list, and are given only where an element's atoms differ by 0.05 e or more.", "A Bader charge is not an oxidation state: in a salt it's usually smaller, and in an alloy it also counts how the atoms share the space.", "Our own script averages the atoms' charges, and gives any maximum of the density on a bond between two like atoms of a non-metal or metalloid to those atoms.", "Electrons between the atoms, as in an electride, count as an atom's unless the density has a maximum there.", "The values leave out spin–orbit coupling."], "values": {"mean_charges_e": {"Bi": 0.94, "Ir": 0.61, "S": -0.42}, "charges_of_unlike_sites_e": {"S1": -0.24, "S2": -0.51, "S3": -0.51, "S4": -0.44}, "mean_basin_volumes_Å3": {"Bi": 27.5, "Ir": 15.5, "S": 18.4}}, "structure": {"cell": {"a": 15.509, "b": 3.562, "c": 10.868, "beta": 127.84}, "sites": [["Bi", "2a", 0, 0, 0], ["Ir", "4i", 0.1593, 0, 0.8189], ["Ir", "4i", 0.3684, 0, 0.5364], ["S", "4i", 0.1006, 0, 0.569], ["S", "4i", 0.1691, 0, 0.3517], ["S", "4i", 0.2124, 0, 0.078], ["S", "4i", 0.4573, 0, 0.232]], "relaxed_in": "r²SCAN", "starting_structure": "a guess, made by putting other elements into another crystal's structure, and relaxing or resizing it with learned potentials"}, "ground_state": {"method": "r²SCAN", "program": "our DFT code", "energy_above_hull_meV_per_atom": 0, "magnetic_order": "none"}, "notes_on_the_results": {"notes": ["The remaining notes are on the crystal's structure and ground state.", "The crystal's relaxation began in space group C2 with 13 atoms in the primitive cell, and ended within 0.03 Å of the higher symmetry of space group C2/m."]}, "run_times": {"this_property": ["Our DFT code, r²SCAN single point with Bader charges (13 atoms, 400 k-points): 17 s on 16 vCPUs (AMD EPYC)."]}}